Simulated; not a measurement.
{"formula": "KBiTiO4", "space_group": "P2_1/c", "property": "Bader charges", "method": {"name": "r²SCAN, with Bader's analysis of the density", "program": "our DFT code", "known_error": "In our tests on over 100 crystals, our DFT code's and VASP's mean charges of an element differed by 0.01 e in the median, and by about 0.3 e at most, in perchlorates, where our DFT code's match a calculation with all the electrons."}, "notes": ["Sites are numbered by element in the order of the structure's list, and are given only where an element's atoms differ by 0.05 e or more.", "A Bader charge is not an oxidation state: in a salt it's usually smaller, and in an alloy it also counts how the atoms share the space.", "Our own script averages the atoms' charges, and gives any maximum of the density on a bond between two like atoms of a non-metal or metalloid to those atoms.", "The values leave out spin–orbit coupling."], "structure": {"cell": {"a": 13.533, "b": 5.476, "c": 5.477, "beta": 90.41}, "sites": [["K", "4e", 0.0939, 0.0096, 0.2521], ["Bi", "4e", 0.3931, 0.0334, 0.2082], ["Ti", "4e", 0.2379, 0.5104, 0.2545], ["O", "4e", 0.1101, 0.5127, 0.2527], ["O", "4e", 0.2645, 0.2379, 0.0328], ["O", "4e", 0.271, 0.7493, 0.0116], ["O", "4e", 0.4311, 0.078, 0.8183]], "relaxed_in": "r²SCAN", "starting_structure": "a guess, made by putting other elements into another crystal's structure, and relaxing or resizing it with learned potentials"}, "values": {"mean_charges_e": {"K": 0.84, "Bi": 1.93, "Ti": 2.26, "O": -1.26}, "charges_of_unlike_sites_e": {"O1": -1.18, "O2": -1.29, "O3": -1.28, "O4": -1.28}, "mean_basin_volumes_Å3": {"K": 18.6, "Bi": 18.5, "Ti": 7.3, "O": 14.3}}, "ground_state": {"method": "r²SCAN", "program": "our DFT code", "energy_above_hull_meV_per_atom": 1, "magnetic_order": "none"}, "notes_on_the_results": {"notes": ["The remaining notes are on the crystal's structure and ground state.", "Without spin–orbit coupling, a wide gap in r²SCAN of an oxide of Bi is typically within about 10% of the measured edge of absorption."]}, "run_times": {"this_property": ["Our DFT code, r²SCAN single point with Bader charges (28 atoms, 100 k-points): 21 s on 16 vCPUs (Intel Xeon)."]}}